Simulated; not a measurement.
{"material": "Fm-3m Na₂O(110) on P-4m2 CdZnTe₂(100) [zincblende (110)]", "family": "junctions of semiconductors and insulators", "design": {"substrate": "CdZnTe2", "film": "Na2O", "fit": 1}, "method": "One abrupt interface between two stoichiometric slabs in vacuum, at 0 K, with the film strained to the substrate. Indices are on the axes of each space group's standard setting. Each crystal was relaxed beforehand in r²SCAN+rVV10 in VASP. The learned potential PET-MAD ranked its faces and endings, and with D3 chose the arrangement, and but for magnetic metals and some other magnets set the film's thinning and inner displacements and each slab's far face, which DFT holds as they are. r²SCAN+rVV10 in our DFT code (PAW, 480 eV, dipole correction) relaxed up to 6 Å on each side of the interface, and the same atoms of each slab alone, for up to three pairs of endings. The values are those of the pair with the highest work of separation less the cost of its two cuts, which is the potential's less what the bare slabs gain in DFT. Band edges are those of the unstrained bulk crystals in HSE06, plus any spin–orbit shift from r²SCAN in VASP, lined up by the atoms' potentials in each slab's middle, and followed to the interface along any field there.", "check_against_measurements": {"summary": "The valence offsets were compared with published measurements on 103 pairs, whatever face was measured, and the conduction offsets on 40, many of them derived from measured gaps. They were 0.91 and 0.93 eV off (root mean square). Half of the valence offsets were within 0.38 eV, but 19 missed by over 1 eV, and the worst by 3.9 eV. Sorted afterwards, those with a face that is said to be made neutral by a partly filled plane, or with a warning of a field, did no better than predicting no change, and those with a gap of over 6 eV were about 1.2 eV off. The work and the dipole are unchecked. About a fifth of the library was added after this comparison: most of its magnets, ordered alloys and semimetals, every crystal of over 24 atoms, and those with Pr, Nd or a noble gas.", "properties": {"valence offset": {"bar": "missed, with a mean error in a change of 0.92 eV, against a bar of 0.35 and 1.76 for predicting no change", "least_change_taken_as_resolved": "0.95 eV"}, "conduction offset": {"bar": "missed, with a mean error in a change of 0.70 eV, against a bar of 0.35 and 1.42 for predicting no change", "least_change_taken_as_resolved": "0.95 eV"}}}, "known_limit": "Our DFT code often warns that a k-mesh, which is shifted off Γ, lacks the crystal's symmetry. For 107 bulk crystals with that warning, the HSE06 gaps were within 0.1 eV of VASP's. Its effect on the slabs is untested.", "warnings": ["Under this face, CdZnTe₂'s ordered cell has planes with unlike shares of Cd and Zn, where a random alloy's are alike. So its bare levels and the values belong to this ordering and ending, and needn't be the alloy's.", "CdZnTe₂ is a small ordered cell, which stands for a crystal whose mixed atoms are usually disordered. Its gap and band edges may differ from a random one's by a few tenths of an eV.", "Nothing tests how far the two crystals would react in time, or whether this interface could be grown. Other faces, endings or oxygen contents can give very different values."], "substrate": {"formula": "CdZnTe2", "space_group": "P-4m2", "lattice_lengths_A": [4.431, 4.431, 6.381], "face": "(100)", "cells_in_the_ending": 1, "outer_planes_before_relaxing": "ZnTe, CdTe at 2.2 Å", "on_the_relaxed_bare_face": "each element's outermost atom lies at a depth of 0.0 Å for Te, 0.8 Å for Zn and 2.3 Å for Cd", "hse06_gap_eV": 1.53, "r2scan_rvv10_gap_without_spin_orbit_coupling_eV": 1.36, "spin_orbit_coupling_included": true, "bare_ionisation_energy_eV": 5.42, "bare_electron_affinity_eV": 3.89}, "film": {"formula": "Na2O", "space_group": "Fm-3m", "lattice_lengths_A": [5.461, 5.461, 5.461], "face": "(110)", "cells_in_the_ending": 1, "outer_planes_before_relaxing": "Na₂O, Na₂O at 1.9 Å", "on_the_relaxed_bare_face": "each element's outermost atom lies at a depth of 0.0 Å for Na and 0.1 Å for O", "note": "The lattice lengths are the unstrained crystal's, and the bare levels the strained film's.", "hse06_gap_eV": 3.59, "r2scan_rvv10_gap_without_spin_orbit_coupling_eV": 2.64, "spin_orbit_coupling_included": false, "bare_ionisation_energy_eV": 4.78, "bare_electron_affinity_eV": 1.19}, "fit": "4 cells of Na₂O(110) on 3 of CdZnTe₂(100), with [1-10] along [011], in 84.8 Å² and 180 atoms; the film is strained by +1.2% and −0.6% in the plane and −0.1% along its normal", "values": {"valence_offset_eV": -1.19, "conduction_offset_eV": 0.88, "work_of_separation_J_per_m2": 0.63, "shortest_distance_across_A": 1.87, "interface_dipole_eV": -1.82, "alignment": "straddling (type I), with the lower conduction edge in CdZnTe₂ and the higher valence edge in CdZnTe₂"}, "standard_errors": {}, "definitions": {"valence_offset_eV": "The film's valence edge less the substrate's.", "conduction_offset_eV": "The film's conduction edge less the substrate's.", "work_of_separation_J_per_m2": "The energy to part the interface into two relaxed slabs, with the film still strained.", "shortest_distance_across_A": "The shortest distance between an atom of the substrate and one of the film.", "interface_dipole_eV": "How far joining raises the film's levels against the substrate's, from where a common vacuum level puts them."}, "search": ["the learned potential PET-MAD, with D3's dispersion, relaxed 32 placings of 2 pairs of endings, and has a work of separation of 0.78 J/m² for this one", "CdZnTe₂ ends, before relaxing and in one cell of its face, in ZnTe, CdTe at 2.2 Å", "Na₂O ends, before relaxing and in one cell of its face, in Na₂O, Na₂O at 1.9 Å", "CdZnTe₂'s indices are on its ordered cell's axes, and its (100) is the (110) face of its parent zincblende"], "other_endings": ["in the same DFT with CdZnTe₂ ending in CdTe, ZnTe at 2.2 Å, which ranks 0.05 J/m² behind: valence offset −1.11 eV, conduction offset +0.95 eV, dipole −1.64 eV and work of separation 0.57 J/m², with a bare ionisation energy of 5.32 eV for CdZnTe₂ and O–Cd nearest across (its joined cell's furthest atom, of Cd, moved 1.02 Å)"], "bonding": "shortest distance across 1.87 Å (O–Zn, the film's atom first); contacts within 1.17 times their covalent radii and 0.7 Å of both atoms' shortest: O–Zn 2.4 per nm² at 1.87–1.89 Å, Na–Te 10.6 per nm² at 2.97–3.51 Å, Na–Zn 1.2 per nm² at 3.31 Å", "structure": {"cell_A": [[4.431, 6.381, 0.0], [-8.861, 6.381, 0.0], [0.0, 0.0, 53.76]], "symbols": "Cd Te Zn Te Cd Te Zn Te Cd Te Zn Te Cd Te Zn Te Cd Te Zn Te Cd Te Zn Te Cd Te Zn Te Cd Te Zn Te Cd Te Zn Te Cd Te Zn Te Cd Te Zn Te Cd Te Zn Te Cd Te Zn Te Cd Te Zn Te Cd Te Zn Te Na Na O Na Na O Na Na O Na Na O Na Na O Na Na O Na Na O Na Na O Na Na O Na Na O Na Na O Na Na O Na Na O Na Na O Na Na O Na Na O Na Na O Na Na O Na Na O Na Na O Na Na O Na Na O Na Na O Na Na O Na Na O Na Na O Na Na O Na Na O Na Na O Na Na O Na Na O Na Na O Na Na O Na Na O Na Na O Na Na O Na Na O Na Na O Na Na O Na Na O", "substrate_atoms": 60, "positions_from_the_learned_potential_A": [[-4.43, 5.92, 7.73], [-2.22, 10.85, 7.01], [-2.22, 9.61, 9.32], [-4.43, 8.13, 9.37], [-4.43, 6.38, 11.58], [-2.22, 11.03, 11.58], [-2.22, 9.57, 13.79], [-4.43, 8.11, 13.79], [-4.43, 6.38, 16.01], [-2.22, 11.03, 16.01], [-2.22, 9.57, 18.22], [-4.43, 8.11, 18.22], [-4.43, 6.38, 20.44], [-2.22, 11.03, 20.44], [-2.22, 9.59, 22.62], [-4.42, 8.13, 22.64], [-4.31, 6.35, 24.78], [-6.72, 4.86, 24.75], [-2.14, 9.13, 26.15], [-4.25, 7.99, 27.14], [-4.43, 12.3, 7.73], [2.21, 4.46, 7.01], [2.21, 3.23, 9.32], [-0.0, 1.75, 9.37], [0.0, 0.0, 11.58], [2.22, 4.65, 11.58], [2.22, 3.19, 13.79], [0.0, 1.73, 13.79], [0.0, 0.0, 16.01], [2.22, 4.65, 16.01], [2.22, 3.19, 18.22], [0.0, 1.73, 18.22], [0.0, 0.0, 20.44], [2.22, 4.65, 20.44], [2.23, 3.21, 22.69], [-0.01, 1.76, 22.64], [-0.16, 0.22, 24.98], [2.31, 4.58, 24.99], [-6.44, 9.66, 27.37], [-0.12, 1.93, 27.17], [-0.0, 5.92, 7.73], [-2.22, 4.46, 7.01], [-2.22, 3.23, 9.32], [-0.0, 8.13, 9.37], [0.0, 6.38, 11.58], [-2.22, 4.65, 11.58], [-2.22, 3.19, 13.79], [-0.0, 8.11, 13.79], [0.0, 6.38, 16.01], [-2.22, 4.65, 16.01], [-2.22, 3.19, 18.22], [-0.0, 8.11, 18.22], [0.0, 6.38, 20.44], [-2.22, 4.65, 20.44], [-2.26, 3.18, 22.68], [-0.03, 8.08, 22.62], [-0.04, 6.04, 24.58], [-2.3, 4.48, 24.98], [-2.56, 3.02, 27.43], [-0.07, 7.82, 26.72], [-0.11, 0.83, 46.75], [-2.17, 2.28, 46.75], [-0.03, 3.16, 46.6], [-1.15, 3.96, 44.78], [1.07, 2.36, 44.78], [-3.36, 3.16, 44.86], [-0.03, 0.77, 42.87], [-2.25, 2.35, 42.87], [-0.04, 3.16, 42.85], [-1.14, 3.96, 40.95], [1.07, 2.35, 40.95], [-3.36, 3.15, 40.95], [-0.04, 0.77, 39.03], [-2.25, 2.35, 39.03], [-0.04, 3.15, 39.02], [-1.14, 3.96, 37.1], [1.07, 2.35, 37.1], [-3.36, 3.15, 37.1], [-0.04, 0.77, 35.17], [-2.25, 2.35, 35.17], [-0.04, 3.15, 35.17], [-1.14, 3.95, 33.28], [1.12, 2.38, 33.26], [-3.36, 3.18, 33.17], [-0.04, 0.69, 31.5], [-2.08, 2.46, 31.23], [0.08, 3.17, 31.39], [-0.67, 4.18, 29.38], [1.3, 2.05, 29.77], [-2.99, 3.36, 29.24], [-4.54, 4.03, 46.75], [-6.6, 5.48, 46.75], [-4.47, 6.35, 46.6], [-5.58, 7.15, 44.78], [-3.36, 5.55, 44.78], [-7.79, 6.35, 44.86], [-4.46, 3.96, 42.87], [-6.68, 5.54, 42.87], [-4.47, 6.35, 42.85], [-5.57, 7.15, 40.95], [-3.36, 5.54, 40.95], [-7.79, 6.35, 40.95], [-4.47, 3.96, 39.03], [-6.68, 5.54, 39.03], [-4.47, 6.35, 39.02], [-5.57, 7.15, 37.1], [-3.36, 5.54, 37.1], [-7.79, 6.35, 37.1], [-4.47, 3.96, 35.17], [-6.68, 5.54, 35.17], [-4.47, 6.35, 35.17], [-5.57, 7.14, 33.23], [-3.39, 5.49, 33.24], [-7.78, 6.31, 33.33], [-4.39, 3.93, 31.09], [-6.67, 5.41, 31.49], [-4.5, 6.27, 31.19], [-5.74, 6.32, 29.14], [-2.99, 5.66, 29.15], [-7.79, 6.18, 29.77], [2.11, 4.03, 46.75], [0.05, 5.48, 46.75], [2.18, 6.35, 46.6], [1.07, 7.15, 44.78], [3.29, 5.55, 44.78], [-1.14, 6.35, 44.86], [2.18, 3.96, 42.87], [-0.03, 5.54, 42.87], [2.18, 6.35, 42.85], [1.07, 7.15, 40.95], [3.28, 5.54, 40.95], [-1.15, 6.35, 40.95], [2.18, 3.96, 39.03], [-0.04, 5.54, 39.03], [2.18, 6.35, 39.02], [1.07, 7.15, 37.1], [3.28, 5.54, 37.1], [-1.15, 6.35, 37.1], [2.18, 3.96, 35.17], [-0.04, 5.54, 35.17], [2.18, 6.35, 35.17], [1.1, 7.24, 33.25], [3.28, 5.53, 33.29], [-1.16, 6.36, 33.34], [2.2, 4.18, 31.24], [0.01, 5.58, 31.55], [2.2, 6.49, 31.33], [0.93, 7.23, 29.52], [3.39, 5.98, 29.15], [-1.05, 6.34, 29.81], [-2.32, 7.22, 46.75], [-4.38, 8.67, 46.75], [-2.25, 9.54, 46.6], [-3.36, 10.34, 44.78], [-1.14, 8.74, 44.78], [-5.57, 9.54, 44.86], [-2.25, 7.15, 42.87], [-4.46, 8.73, 42.87], [-2.25, 9.54, 42.85], [-3.36, 10.34, 40.95], [-1.15, 8.74, 40.95], [-5.58, 9.54, 40.95], [-2.25, 7.15, 39.03], [-4.47, 8.74, 39.03], [-2.25, 9.54, 39.02], [-3.36, 10.34, 37.1], [-1.15, 8.74, 37.1], [-5.58, 9.54, 37.1], [-2.25, 7.15, 35.17], [-4.47, 8.74, 35.17], [-2.25, 9.54, 35.17], [-3.39, 10.26, 33.22], [-1.13, 8.76, 33.19], [-5.56, 9.52, 33.15], [-2.3, 7.07, 31.47], [-4.54, 8.6, 31.16], [-2.33, 9.46, 31.18], [-3.66, 10.43, 29.3], [-1.51, 8.43, 29.29], [-6.02, 10.07, 29.14]], "relaxed_positions_A": [[-4.43, 5.92, 7.73], [-2.22, 10.85, 7.01], [-2.22, 9.61, 9.32], [-4.43, 8.13, 9.37], [-4.43, 6.38, 11.58], [-2.22, 11.03, 11.58], [-2.22, 9.57, 13.79], [-4.43, 8.11, 13.79], [-4.43, 6.38, 16.01], [-2.22, 11.03, 16.01], [-2.22, 9.57, 18.22], [-4.43, 8.11, 18.22], [-4.43, 6.38, 20.44], [-2.22, 11.03, 20.44], [-2.21, 9.59, 22.62], [-4.42, 8.13, 22.63], [-4.31, 6.35, 24.78], [-6.72, 4.87, 24.73], [-2.15, 9.14, 26.13], [-4.25, 7.99, 27.12], [-4.43, 12.3, 7.73], [2.21, 4.46, 7.01], [2.21, 3.23, 9.32], [-0.0, 1.75, 9.37], [0.0, 0.0, 11.58], [2.22, 4.65, 11.58], [2.22, 3.19, 13.79], [0.0, 1.73, 13.79], [0.0, 0.0, 16.01], [2.22, 4.65, 16.01], [2.22, 3.19, 18.22], [0.0, 1.73, 18.22], [0.0, 0.0, 20.44], [2.22, 4.65, 20.44], [2.23, 3.21, 22.69], [-0.0, 1.76, 22.63], [-0.17, 0.22, 24.96], [2.31, 4.59, 24.98], [-6.44, 9.65, 27.35], [-0.1, 1.95, 27.13], [-0.0, 5.92, 7.73], [-2.22, 4.46, 7.01], [-2.22, 3.23, 9.32], [-0.0, 8.13, 9.37], [0.0, 6.38, 11.58], [-2.22, 4.65, 11.58], [-2.22, 3.19, 13.79], [0.0, 8.11, 13.79], [0.0, 6.38, 16.01], [-2.22, 4.65, 16.01], [-2.22, 3.19, 18.22], [0.0, 8.11, 18.22], [0.0, 6.38, 20.44], [-2.22, 4.65, 20.44], [-2.26, 3.19, 22.68], [-0.03, 8.08, 22.62], [-0.04, 6.05, 24.58], [-2.29, 4.49, 24.97], [-2.55, 3.0, 27.43], [-0.07, 7.83, 26.72], [-0.1, 0.83, 46.8], [-2.16, 2.28, 46.8], [-0.03, 3.15, 46.65], [-1.14, 3.95, 44.83], [1.08, 2.35, 44.83], [-3.35, 3.15, 44.92], [-0.03, 0.76, 42.92], [-2.24, 2.34, 42.92], [-0.03, 3.15, 42.91], [-1.14, 3.95, 41.01], [1.08, 2.35, 41.01], [-3.36, 3.15, 41.01], [-0.03, 0.76, 39.08], [-2.25, 2.35, 39.08], [-0.03, 3.15, 39.08], [-1.14, 3.95, 37.15], [1.08, 2.35, 37.15], [-3.36, 3.15, 37.15], [-0.03, 0.76, 35.22], [-2.25, 2.35, 35.22], [-0.03, 3.15, 35.22], [-1.14, 3.94, 33.31], [1.12, 2.37, 33.28], [-3.36, 3.18, 33.21], [-0.04, 0.69, 31.52], [-2.07, 2.47, 31.24], [0.09, 3.17, 31.41], [-0.66, 4.19, 29.38], [1.28, 2.05, 29.76], [-2.97, 3.36, 29.24], [-4.53, 4.02, 46.8], [-6.59, 5.47, 46.8], [-4.46, 6.34, 46.65], [-5.57, 7.14, 44.83], [-3.35, 5.54, 44.83], [-7.78, 6.34, 44.92], [-4.46, 3.95, 42.92], [-6.67, 5.53, 42.92], [-4.46, 6.34, 42.91], [-5.57, 7.14, 41.01], [-3.35, 5.54, 41.01], [-7.79, 6.34, 41.01], [-4.46, 3.95, 39.08], [-6.68, 5.54, 39.08], [-4.46, 6.34, 39.08], [-5.57, 7.14, 37.15], [-3.35, 5.54, 37.15], [-7.79, 6.34, 37.15], [-4.46, 3.95, 35.22], [-6.68, 5.54, 35.22], [-4.46, 6.34, 35.22], [-5.57, 7.13, 33.26], [-3.39, 5.49, 33.26], [-7.78, 6.3, 33.37], [-4.4, 3.92, 31.1], [-6.67, 5.4, 31.51], [-4.5, 6.27, 31.22], [-5.74, 6.33, 29.16], [-3.0, 5.65, 29.17], [-7.79, 6.18, 29.8], [2.12, 4.02, 46.8], [0.05, 5.47, 46.8], [2.19, 6.34, 46.65], [1.08, 7.14, 44.83], [3.29, 5.54, 44.83], [-1.14, 6.34, 44.92], [2.19, 3.95, 42.92], [-0.03, 5.53, 42.92], [2.19, 6.34, 42.91], [1.08, 7.14, 41.01], [3.29, 5.54, 41.01], [-1.14, 6.34, 41.01], [2.19, 3.95, 39.08], [-0.03, 5.54, 39.08], [2.18, 6.34, 39.08], [1.08, 7.14, 37.15], [3.29, 5.54, 37.15], [-1.14, 6.34, 37.15], [2.19, 3.95, 35.22], [-0.03, 5.54, 35.22], [2.18, 6.34, 35.22], [1.1, 7.24, 33.27], [3.28, 5.53, 33.32], [-1.15, 6.35, 33.38], [2.21, 4.19, 31.24], [0.02, 5.56, 31.57], [2.2, 6.49, 31.36], [0.93, 7.23, 29.54], [3.39, 5.99, 29.13], [-1.05, 6.34, 29.84], [-2.31, 7.21, 46.8], [-4.38, 8.66, 46.8], [-2.24, 9.53, 46.65], [-3.36, 10.33, 44.83], [-1.14, 8.73, 44.83], [-5.57, 9.53, 44.92], [-2.24, 7.14, 42.92], [-4.46, 8.72, 42.92], [-2.24, 9.53, 42.91], [-3.35, 10.33, 41.01], [-1.14, 8.73, 41.01], [-5.57, 9.53, 41.01], [-2.24, 7.14, 39.08], [-4.46, 8.73, 39.08], [-2.25, 9.53, 39.08], [-3.35, 10.33, 37.15], [-1.14, 8.73, 37.15], [-5.57, 9.53, 37.15], [-2.24, 7.14, 35.22], [-4.46, 8.73, 35.22], [-2.25, 9.53, 35.22], [-3.39, 10.27, 33.25], [-1.13, 8.75, 33.22], [-5.56, 9.52, 33.2], [-2.29, 7.07, 31.49], [-4.54, 8.59, 31.2], [-2.33, 9.45, 31.21], [-3.68, 10.44, 29.33], [-1.53, 8.42, 29.3], [-6.04, 10.09, 29.12]], "largest_force_eV_per_A": 0.033}, "run_times": ["structure search with the learned potential PET-MAD and D3 (180 atoms): 409 s on 16 vCPUs (AMD EPYC).", "r²SCAN+rVV10 potentials and edges of a bulk crystal in our DFT code, 2 runs (3 to 4 atoms): 5 to 9 s each on 16 vCPUs (AMD EPYC).", "HSE06 band edges of a bulk crystal in our DFT code, 2 runs (3 to 4 atoms): 6 to 8 s each on 16 vCPUs (AMD EPYC, Intel Xeon).", "r²SCAN+rVV10 relaxation of a slab in our DFT code, 5 runs (60 to 180 atoms): 37 to 449 s each on 16 vCPUs (AMD EPYC, Intel Xeon).", "r²SCAN+rVV10 single point of a slab in our DFT code, 5 runs (60 to 180 atoms): 35 to 428 s each on 16 vCPUs (AMD EPYC, Intel Xeon)."]}